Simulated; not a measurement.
{"material": "amorphous Si₄₈La₂₇Ta₂₀Al₅ oxide", "family": "silicate, aluminate and oxynitride glasses", "design": {"Al": 5, "Mg": 0, "Sr": 0, "La": 27, "Y": 0, "Sc": 0, "Ta": 20, "Ti": 0, "nitrogen": 0}, "nominal_atomic_percent": {"Si": 16.33, "La": 9.18, "Ta": 6.8, "Al": 1.7, "O": 65.99}, "method": "One small cell of this glass, which a learned potential quenched from the melt. r²SCAN in the DFT code relaxed the atoms without spin, in a cell whose volume the potential had set, and HSE06 was run on the result. A gap lies between a cell's highest filled and lowest empty levels at Γ, so tail and defect states count. The formation energy is from the elements' crystals and O₂ and N₂ molecules, with no correction. The quench is many orders of magnitude faster than any real melt's, and the glass has no hydrogen or pores, so a deposited film may be denser or lighter. This composition may crystallise or unmix when it is really melted.", "check_against_measurements": "None of these values has been checked against measurements.", "atoms_in_the_cell": {"Al": 1, "La": 7, "O": 53, "Si": 13, "Ta": 6}, "shows_crystalline_order": false, "formation_energy_ev_per_atom": -3.151, "r2scan_gap_ev": 4.065, "hse06_gap_ev": 5.223, "relaxation": {"converged": true, "steps": 9, "energy_change_ev": -0.197, "largest_force_left_ev_per_angstrom": 0.05}, "structure_from_the_learned_potential": {"cubic_cell_side_angstrom": 10.546, "positions_angstrom": {"Al": [[1.405, 5.284, 4.214]], "La": [[5.753, 5.347, 5.018], [0.344, 1.497, 9.616], [9.312, 4.795, 7.06], [10.049, 7.953, 9.437], [2.845, 6.956, 7.329], [7.481, 0.642, 7.339], [5.935, 1.391, 3.064]], "O": [[4.556, 7.481, 5.691], [10.35, 9.397, 0.589], [4.792, 10.279, 5.102], [0.232, 4.997, 2.94], [5.116, 3.703, 3.301], [9.475, 0.032, 2.788], [0.825, 8.349, 7.527], [3.715, 4.487, 6.553], [7.909, 6.854, 9.084], [4.506, 2.814, 10.318], [4.91, 0.895, 7.392], [6.956, 6.429, 1.103], [0.739, 5.968, 8.579], [1.303, 6.891, 4.969], [3.042, 5.22, 3.618], [2.796, 9.867, 6.825], [5.423, 7.795, 8.567], [1.141, 4.146, 5.55], [7.19, 9.398, 0.234], [1.306, 0.986, 2.729], [9.617, 5.961, 0.329], [5.766, 4.96, 9.664], [0.834, 9.533, 5.188], [9.021, 2.493, 6.646], [9.723, 2.288, 4.031], [0.382, 0.383, 7.563], [8.472, 8.252, 2.268], [2.739, 3.024, 2.196], [8.138, 4.094, 1.236], [8.001, 4.186, 5.016], [3.939, 0.673, 2.333], [8.678, 0.67, 9.497], [2.862, 8.584, 3.66], [4.917, 8.067, 0.713], [2.445, 1.198, 0.218], [5.71, 7.111, 3.357], [7.309, 1.554, 4.997], [4.071, 5.006, 1.168], [7.326, 1.264, 1.316], [8.512, 4.144, 9.02], [2.852, 2.026, 8.226], [0.395, 8.315, 2.906], [6.2, 0.984, 9.462], [3.051, 4.798, 9.264], [3.003, 7.598, 9.425], [7.645, 8.904, 7.498], [0.958, 3.543, 8.063], [0.867, 4.007, 0.02], [5.992, 9.495, 2.999], [7.014, 6.339, 6.779], [4.094, 9.919, 9.637], [10.138, 2.366, 1.443], [3.028, 1.701, 5.596]], "Si": [[9.808, 9.139, 2.098], [4.346, 4.426, 10.235], [2.626, 1.424, 1.849], [4.379, 8.317, 9.776], [1.122, 9.752, 6.789], [6.922, 7.512, 7.909], [1.406, 4.657, 9.207], [8.524, 2.638, 5.091], [10.284, 1.425, 2.772], [3.859, 0.429, 6.238], [7.387, 0.464, 10.493], [1.327, 8.335, 4.195], [3.757, 4.226, 2.567]], "Ta": [[10.014, 4.408, 1.362], [7.58, 5.233, 10.291], [2.421, 3.204, 6.643], [4.667, 8.545, 4.147], [6.621, 8.183, 1.668], [4.192, 1.206, 9.326]]}}, "structure_relaxed_by_dft": {"cubic_cell_side_angstrom": 10.546, "positions_angstrom": {"Al": [[1.404, 5.29, 4.195]], "La": [[5.8, 5.38, 4.912], [0.334, 1.521, 9.584], [9.217, 4.802, 7.118], [10.025, 7.948, 9.454], [2.838, 6.973, 7.328], [7.466, 0.598, 7.364], [5.97, 1.387, 3.091]], "O": [[4.555, 7.49, 5.64], [10.366, 9.436, 0.555], [4.81, 10.279, 5.106], [0.194, 5.01, 2.951], [5.108, 3.7, 3.3], [9.475, 0.051, 2.776], [0.86, 8.348, 7.546], [3.696, 4.466, 6.562], [7.918, 6.777, 9.066], [4.495, 2.819, 10.326], [4.911, 0.879, 7.402], [6.948, 6.426, 1.116], [0.746, 5.987, 8.6], [1.283, 6.895, 4.948], [3.043, 5.221, 3.623], [2.794, 9.872, 6.784], [5.434, 7.81, 8.536], [1.155, 4.123, 5.515], [7.188, 9.432, 0.23], [1.322, 0.974, 2.743], [9.594, 5.931, 0.344], [5.768, 4.945, 9.688], [0.792, 9.515, 5.199], [9.063, 2.51, 6.678], [9.729, 2.292, 4.041], [0.384, 0.384, 7.544], [8.497, 8.279, 2.175], [2.721, 3.023, 2.196], [8.144, 4.101, 1.296], [7.98, 4.143, 5.034], [3.962, 0.678, 2.308], [8.65, 0.71, 9.504], [2.834, 8.607, 3.676], [4.952, 8.115, 0.685], [2.43, 1.195, 0.224], [5.66, 7.12, 3.312], [7.349, 1.506, 5.071], [4.062, 5.009, 1.184], [7.287, 1.318, 1.302], [8.504, 4.084, 9.08], [2.83, 1.985, 8.226], [0.395, 8.331, 2.877], [6.159, 0.976, 9.466], [3.059, 4.811, 9.277], [3.026, 7.57, 9.426], [7.719, 8.85, 7.54], [0.997, 3.572, 8.055], [0.867, 4.022, 0.024], [6.036, 9.484, 3.019], [6.99, 6.33, 6.759], [4.033, 9.906, 9.573], [10.161, 2.364, 1.447], [3.097, 1.726, 5.595]], "Si": [[9.827, 9.181, 2.06], [4.344, 4.425, 10.259], [2.639, 1.417, 1.857], [4.389, 8.328, 9.756], [1.123, 9.746, 6.787], [6.939, 7.484, 7.909], [1.424, 4.67, 9.212], [8.54, 2.605, 5.132], [10.307, 1.432, 2.785], [3.876, 0.426, 6.234], [7.36, 0.497, 10.503], [1.295, 8.343, 4.187], [3.748, 4.212, 2.575]], "Ta": [[10.019, 4.389, 1.38], [7.585, 5.213, 10.345], [2.41, 3.198, 6.619], [4.643, 8.565, 4.126], [6.635, 8.198, 1.663], [4.157, 1.207, 9.344]]}}, "run_times": ["a learned potential's quench at 7 K/ps in LAMMPS, 4 melts to a run, 4 runs (397 atoms): 3,616 to 3,675 s each on 4 vCPUs (AMD EPYC).", "a learned potential's quench of 6 small cells in LAMMPS (80 atoms): 272 s on 4 vCPUs (AMD EPYC).", "r²SCAN relaxation, 6 runs (79 to 80 atoms): 74 to 108 s each on 16 vCPUs (AMD EPYC).", "r²SCAN single point, 6 runs (79 to 80 atoms): 10 to 20 s each on 16 vCPUs (AMD EPYC, Intel Xeon).", "HSE06 single point, 6 runs (79 to 80 atoms): 22 to 63 s each on 16 vCPUs (AMD EPYC, Intel Xeon)."]}